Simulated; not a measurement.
{"property": "ideal shear strength", "host": "Al3Sc", "host_structure": "L1₂", "load": "shear on (1 1 1) along [1 1 -2]", "hydrostatic_pressure_GPa": -2, "series": ["The ideal strength of L1₂ Al3Sc in shear on (1 1 1) along [1 1 -2], by pressure"], "definition": "The crystal's (1 1 1) planes, whose normal is z, are sheared evenly towards [1 1 -2], which is x, with its atoms and the other five stresses relaxed. The pressure, which is negative in tension, is applied first and kept. Strains are from that state, and stresses are beyond it. The ideal strength is the first peak of the true stress against the engineering strain, along a path that keeps the cell's periodicity and the symmetry that the load leaves. It is an upper bound for a crystal with no defects, and real ones usually fail far below it.", "method": "r²SCAN, PBEsol and RPBE each relaxed the crystal and followed its own path, in VASP 6.6.1 (a patched build), in a cell of 4 atoms with 2,662 k-points and Methfessel–Paxton smearing of 0.2 eV. All values are from plane waves to 600 eV and the PAW datasets Al and Sc_sv_GW. Stresses were corrected for the basis's Pulay stress. An optimiser of ours relaxed whatever the load's symmetry leaves free, until what was left should change the stress by about 1% or 0.02 GPa, though a point, even the peak, can be some 6% high where the crystal is about to give way. The highest point was then nudged, within that symmetry, and relaxed again more tightly. A fall of under 2% or 0.12 GPa isn't counted as a peak. The peak is the highest calculated point, so its strain can be off by half a step, and its stress can be about 2% low. The runs had no spin, and at the highest stress a start from parallel moments found no lower state. r²SCAN's path was tested near its highest stress, and further back if it was unstable there. The test took the phonons by finite displacements (Phonopy), at the 8 wavevectors of a supercell of 32 atoms with 128 k-points, and long waves in every direction from the elastic constants under that stress. It misses instabilities at other wavevectors, and any that has healed by that strain. Wavevectors are in the conventional cell's reciprocal vectors. There is no spin–orbit coupling, zero-point motion or temperature.", "known_errors": "Values of this sort haven't been checked against measurements. In a sample of cases, a finer k-mesh with less smearing moved most peaks by under 1%, but several metals' by up to 7%. Where a curve pauses, the mesh can also decide whether that pause counts as the first peak, and so change the value severalfold. Single points in a second code, our DFT code, on the same structures gave most peak stresses within 2%, and all over 1 GPa within 6%. A metal's first slope is less certain than its peak. ", "peak_stress_GPa": {"r2SCAN": 6.76, "PBEsol": 6.2, "RPBE": 5.41}, "agreement": "The methods span 1.35 GPa, or 22% of their mean size.", "strain_at_the_peak_percent": {"r2SCAN": 21.0, "PBEsol": 21.0, "RPBE": 21.0}, "how_the_path_ends": {"r2SCAN, PBEsol and RPBE": "The stress passes through a smooth peak."}, "earlier_instability": "In r²SCAN no tested phonon or long wave is clearly unstable at a strain of 17.5%, where the stress is 97% of its highest.", "unstrained_crystal": {"space_group": "Pm-3m (221)", "conventional_cell_to_which_the_indices_refer": {"r2SCAN": {"a_ang": 4.113}, "PBEsol": {"a_ang": 4.104}, "RPBE": {"a_ang": 4.171}}, "structure_r2SCAN": {"cell_ang": [[1.679, -2.908, 2.375], [1.679, 2.908, 2.375], [-3.358, 0.0, 2.375]], "atoms_ang": ["Al -0.840 1.454 2.375", "Al -0.840 -1.454 2.375", "Al 1.679 0.000 2.375", "Sc 0.000 0.000 0.000"]}}, "path_r2SCAN": {"columns": ["strain_percent", "stress_GPa", "enthalpy_meV_per_atom", "volume_change_percent", "strain_along_z_percent", "the_Al–Al_bond_that_stretches_most_ang"], "rows": ["0.0 | 0.0 | 0.0 | 0.0 | 0.0 | 2.908", "1.4 | 1.1 | 0.8 | 0.0 | 0.0 | 2.928", "3.5 | 2.64 | 5.1 | 0.1 | 0.1 | 2.959", "7.0 | 4.72 | 19.4 | 0.3 | 0.5 | 3.015", "10.5 | 5.89 | 39.8 | 0.8 | 1.2 | 3.08", "12.2 | 6.03 | 51.1 | 1.1 | 1.7 | 3.116", "14.0 | 6.11 | 62.5 | 1.5 | 2.2 | 3.153", "17.5 | 6.57 | 86.4 | 2.1 | 3.1 | 3.223", "21.0 | 6.76 | 111.6 | 2.7 | 3.9 | 3.292", "22.8 | 6.65 | 124.2 | 3.0 | 4.3 | 3.326", "24.5 | 6.21 | 136.6 | 3.3 | 4.6 | 3.358"]}, "tests_of_stability_r2SCAN": {"columns": ["strain_percent", "lowest_phonon", "stiffness_of_the_softest_long_wave_GPa"], "rows": ["17.5 | 1.34 THz at q = (0.5, 0.5, 0.5) | 11.4"]}, "path_PBEsol_strain_percent_and_stress_GPa": "0.0 0.0; 1.4 1.03; 3.5 2.46; 7.0 4.4; 10.5 5.51; 12.2 5.64; 13.1 5.66; 14.0 5.69; 17.5 6.04; 21.0 6.2; 22.8 6.04; 24.5 5.57", "path_RPBE_strain_percent_and_stress_GPa": "0.0 0.0; 1.4 0.91; 3.5 2.18; 7.0 3.88; 10.5 4.66; 12.2 4.69; 14.0 4.8; 17.5 5.23; 21.0 5.41; 22.8 5.34; 24.5 5.04", "at_the_highest_stress_r2SCAN": {"space_group": "C2/m (12)", "stresses_xx_yy_zz_yz_xz_xy_GPa_tension_positive": [0.0, 0.0, 0.0, 0.0, 6.76, 0.0], "bonds_in_the_cell_with_their_lengths_unstrained_and_here_ang": ["2 Al–Al: 2.91 to 3.29", "2 Al–Sc: 2.91 to 3.29", "4 Al–Al: 2.91 to 2.90", "4 Al–Sc: 2.91 to 2.90", "4 Al–Al: 2.91 to 2.88", "4 Al–Sc: 2.91 to 2.88", "2 Al–Al: 2.91 to 2.87", "2 Al–Sc: 2.91 to 2.87"], "structure": {"cell_ang": [[2.179, -2.874, 2.468], [2.179, 2.874, 2.468], [-2.861, 0.0, 2.468]], "atoms_ang": ["Al -0.341 1.437 2.468", "Al -0.341 -1.437 2.468", "Al 2.179 0.000 2.468", "Sc 0.000 0.000 0.000"]}}, "run_times": ["r²SCAN relaxation of the crystal, in VASP, 2 runs (4 atoms): 109 to 341 s each on 16 vCPUs (AMD EPYC).", "r²SCAN relaxations along the path, in VASP, 2 runs (4 atoms): 1,246 to 1,327 s each on 16 vCPUs (Intel Xeon).", "r²SCAN single point at the peak, and a trial of moments, in VASP (4 atoms): 529 s on 16 vCPUs (AMD EPYC).", "r²SCAN phonons and stiffness of the unstrained crystal, in VASP (32 atoms): 1,133 s on 32 vCPUs (AMD EPYC).", "r²SCAN phonons and stiffness of the strained crystal, in VASP (32 atoms): 5,939 s on 32 vCPUs (AMD EPYC).", "PBEsol relaxation of the crystal, in VASP (4 atoms): 41 s on 16 vCPUs (AMD EPYC).", "PBEsol relaxations along the path, in VASP (4 atoms): 1,169 s on 16 vCPUs (AMD EPYC).", "RPBE relaxation of the crystal, in VASP (4 atoms): 40 s on 16 vCPUs (Intel Xeon).", "RPBE relaxations along the path, in VASP (4 atoms): 1,134 s on 16 vCPUs (AMD EPYC)."]}